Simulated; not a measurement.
{"film": "amorphous InGaZnO₄", "defect": "an oxygen vacancy", "series": "Oxygen vacancies in amorphous InGaZnO₄, from site to site", "method": "Plane-wave PAW DFT in our DFT code, at the one k-point (¼, ¼, ¼) and at the film's own fixed lattice. r²SCAN found the structures, with the middle of a smooth cutoff at 330 eV in the searches and then at 540 eV. HSE06, DD-PBE0 and HISS are single points at those structures, at 510 eV. DD-PBE0 has 1/ε∞ = 0.276 of exact exchange, by the film's calculated ε∞, and HISS is a double range-separated hybrid. An even number of electrons was relaxed without spin, and then tested for a lower magnetic state in r²SCAN, but in the hybrids only at saddles with a narrow gap. \"HSE06, relaxed\" is no single point, but has each structure converged again in HSE06. At each charge DFT relaxed starting structures about the site, and for a full shell that stayed there a learned potential proposed more. The lowest form at the site was taken, which needn't be the lowest in the cell. Where hops were searched, it then settled, step by step, into any lower minimum that it reaches with its electrons kept, either over less than 0.2 eV or, if that minimum is no hop away, by a way no higher than its lowest hop. Values are for the settled form unless they say otherwise. A vacancy lies at that O site of the perfect film which is left over when all O are matched to those by the least movement, so it can move while trapped electrons stay on some of the same metals. An ionised one often settles at another site, and its main level then includes that move. Annealing, which wasn't done, would let an ionised one find lower sites and the glass close up further about it, and so raise its levels. A hop moves an O or H by over 1.5 Å to another site, or changes what an H is bonded to. It keeps any trapped electrons at every minimum and saddle on its way, and in r²SCAN has a barrier back of at least 0.15 eV. Its barrier is r²SCAN's highest saddle over the start, with no zero-point energy or correction for images. Where it has several, those within 0.1 eV of that one were tested too, and some lower ones, as where its prefactor is large. Its rate adds the waiting time over any of them that lengthens the wait by a quarter or more in some method. An untested one may still be the slowest. A rate is along that one way, and counts no time in any minimum but the start. A hop's end may fall further. A single hop may be undone, so these aren't the activation energies of diffusion. Climbing-image nudged elastic bands (NEBs) ran towards the likeliest neighbouring minima. A saddle was sought at each hump, and any that converged was relaxed down both sides, until saddles, or NEBs with no hump, joined the two ends, or a few rounds had run. The lowest hops found are given, with each sort of end in turn. Rates are from harmonic transition-state theory with quantum modes and no thermal expansion, times Skodje and Truhlar's tunnelling factor for a parabolic barrier. A prefactor is one saddle's rate divided by exp(−barrier/kT), so it includes the zero-point energy, which the barrier leaves out. Every method's rate has r²SCAN's prefactor, in which any other mode within 15 cm⁻¹ of zero counts as 15. The modes are the whole cell's, at the lower cutoff. Structures and charges are r²SCAN's. In, Ga and Zn count as bonded to O within 2.65, 2.35 and 2.5 Å, and to H within 2.45, 2.2 and 2.25. A bond to O is broken or made if it passes that by 0.15 Å on both sides. Coordinates are in Å from the O, the vacant site, the H or the middle of two H.", "film's_making": "The film is modelled by 8 cubic, periodic and stoichiometric cells of 168 atoms, with no surface and no hydrogen of their own. A learned potential cooled each from a melt, at 10 K/ps from 1,900 to 700 K, at no pressure. r²SCAN relaxed the cells to zero pressure, though a cube keeps a shear stress of about 1 GPa, and aged them: it put a vacancy (neutral, and +2) or a proton at each O, or a hydride beside each metal atom, relaxed, undid that and relaxed again, and kept any form that was over 0.04 eV lower with no O–O or metal–metal bond. A wider search can still find lower ones. A sputtered or ALD film isn't made so, and its structure may differ.", "known_errors": "At 34 sites r²SCAN's search was repeated with twice the effort and another seed. Of their 50 lowest barriers, 37 stayed within 0.05 eV. The rest moved by a median of 24%, and three several-fold, mostly as the defect began in another form. At the full cutoff and with opposite finite differences, 12 hops' r²SCAN prefactors moved by 0.08 of a decade (root mean square; 20%), but the harmonic approximation itself wasn't tested. Converged again in cells eight times as large, in r²SCAN at the lower cutoff, 61 barriers moved by 0.10 eV (root mean square; 12% of their mean), and most where the defect rearranges the film widely. Nine more had saddles whose filled level lay over r²SCAN's conduction edge or within 0.3 eV of it, and at least four of those ionised. Even with their electrons kept at the defect, the nine fell by 25% on average (17% in HSE06 at those structures), and two by over 75%. At the same structures, 31 r²SCAN barriers differed in VASP by 0.05 eV (root mean square; 6%). Against the RPA at the same structures, 36 barriers of defects with H were on average 12% lower in r²SCAN, and 7 to 8% in HSE06 and DD-PBE0, while HISS's scattered by 12%. For 24 of bare vacancies, the root mean square difference was 5% in HSE06 and DD-PBE0, 10% in r²SCAN and 14% in HISS. ", "lab_check": "We found no measured barrier or rate that is known to be this defect's, so these values are unchecked. Models of films' anneals and transistors' drift that were built on like calculations have missed their tests against measurements.", "cell": {"atoms": "In24 Ga24 Zn24 O96", "side_Å": 12.92, "film's_density_g/cm³": 5.84}, "site": "cell 8, site 160 (InZn3), an O that was chosen at random, apart from its cell's others", "charges": [{"charge": "+2", "start": {"vacant_O_site_in_the_perfect_film,_which_isn't_the_chosen_one": {"its_metals_(and_how_many_O_each_has)": "Ga at 1.82 Å (4 O), Ga at 1.90 Å (4 O), Zn at 1.91 Å (4 O)", "Bader_charge_e": -1.33, "electron's_potential_energy_over_the_mean_at_O_eV": -0.14}}, "search": "20 relaxations at neighbouring places, 60 NEBs and 66 saddles", "hops": [{"hop": "the vacancy moves", "saddles_on_the_way": 2, "at_the_highest": "a rearrangement on the way", "film's_change": {"furthest_move": "O by 2.04 Å", "move_over_0.5_Å": "7 O, 1 Zn and 3 Ga", "bonds_broken": "1 In–O, 2 Ga–O and 3 Zn–O", "bonds_made": "3 Ga–O and 3 Zn–O"}, "saddle": {"its_unstable_mode_moves_most": "Ga", "moving_O's_metals": "Ga at 1.92 Å (4 O), Zn at 2.00 Å (4 O), In at 2.22 Å (6 O)", "atoms_within_3.5_Å_of_the_moving_O_xyz": "O 0.00 0.00 0.00; Ga -1.27 1.41 0.28; Zn 0.94 -0.55 1.68; In 0.85 -0.85 -1.86; Ga -1.97 -1.23 -0.48; O -2.61 0.12 0.52; O -0.38 -1.90 2.02; O -1.44 -1.03 -2.24; O 2.71 -0.26 -0.95; O -0.83 2.24 1.85; O 0.29 0.86 -2.95; O 1.24 -2.86 -0.75; Zn 3.01 1.53 -0.03; O -1.99 2.56 -0.98; Zn -0.04 -3.32 0.78", "imaginary_wavenumber_cm⁻¹": 113}, "end": {"metals_about_the_emptied_site": "InGa"}, "end_over_the_start_eV": {"r²SCAN": -0.05, "HSE06": -0.04, "DD-PBE0": -0.05, "HISS": -0.08, "HSE06, relaxed": -0.03}, "barrier_eV": {"r²SCAN": 0.67, "HSE06": 0.77, "DD-PBE0": 0.81, "HISS": 1.01, "HSE06, relaxed": 0.77}, "barrier's_range_across_methods": {"eV": 0.34, "percent_of_their_mean": 42}, "repeats": [{"method": "Exact exchange with RPA correlation in our DFT code, on r²SCAN's orbitals, with a screening cutoff of 200 eV and at the same k-point and structures. The program warns of so coarse a mesh, but in one InGaZnO₄ cell a 2×2×2 one moved a level and two barriers by under 0.01 eV (about 1% of a barrier).", "barrier_eV": 0.75}], "zero-point_change_eV": -0.07, "rates": {"100 °C": {"prefactor_THz": 540.0, "log10_of_the_rate_per_second": {"r²SCAN": 5.7, "HSE06": 4.4, "DD-PBE0": 3.8, "HISS": 1.1, "HSE06, relaxed": 4.3}, "range_in_decades": 4.6}, "250 °C": {"prefactor_THz": 430.0, "log10_of_the_rate_per_second": {"r²SCAN": 8.2, "HSE06": 7.3, "DD-PBE0": 6.8, "HISS": 4.9, "HSE06, relaxed": 7.2}, "range_in_decades": 3.3}, "400 °C": {"prefactor_THz": 390.0, "log10_of_the_rate_per_second": {"r²SCAN": 9.6, "HSE06": 8.9, "DD-PBE0": 8.5, "HISS": 7.0, "HSE06, relaxed": 8.8}, "range_in_decades": 2.5}}}, {"hop": "the vacancy moves", "saddles_on_the_way": 3, "film's_change": {"furthest_move": "O by 1.52 Å", "move_over_0.5_Å": "8 O, 3 Zn and 2 Ga", "bonds_broken": "2 In–O, 3 Ga–O and 5 Zn–O", "bonds_made": "1 In–O, 1 Ga–O and 4 Zn–O"}, "saddle": {"its_unstable_mode_moves_most": "O", "moving_O's_metals": "Ga at 1.82 Å (4 O), Zn at 1.94 Å (4 O), Ga at 2.31 Å (4 O), Zn at 2.31 Å (4 O)", "atoms_within_3.5_Å_of_the_moving_O_xyz": "O 0.00 0.00 0.00; Ga 0.65 1.53 -0.75; Zn 0.72 -1.79 0.26; Ga -1.58 0.26 -1.66; Zn -0.01 0.32 2.29; O -0.41 -1.59 1.90; Zn -2.15 -0.82 1.17; O -1.16 1.98 -1.19; O 1.52 0.89 -2.20; O -1.86 1.01 2.00; O -2.76 -0.74 -0.75; Zn -1.85 2.42 0.65; O 2.61 -1.87 0.52; O 1.79 2.74 -0.02", "imaginary_wavenumber_cm⁻¹": 168}, "end": {"metals_about_the_emptied_site": "Ga2Zn"}, "end_over_the_start_eV": {"r²SCAN": 0.2, "HSE06": 0.15, "DD-PBE0": 0.14, "HISS": 0.09, "HSE06, relaxed": 0.15}, "barrier_eV": {"r²SCAN": 0.73, "HSE06": 0.7, "DD-PBE0": 0.7, "HISS": 0.75, "HSE06, relaxed": 0.7}, "barrier's_range_across_methods": {"eV": 0.06, "percent_of_their_mean": 8}, "zero-point_change_eV": -0.04, "other_saddles_that_slow_it": [{"over_r²SCAN's_highest_eV": {"r²SCAN": -0.06, "HSE06": -0.04, "DD-PBE0": -0.03, "HISS": 0.01}, "imaginary_wavenumber_cm⁻¹": 64, "zero-point_change_eV": -0.06, "prefactor_THz": {"100 °C": 920.0, "250 °C": 820.0, "400 °C": 780.0}}, {"over_r²SCAN's_highest_eV": {"r²SCAN": -0.11, "HSE06": -0.12, "DD-PBE0": -0.12, "HISS": -0.14}, "imaginary_wavenumber_cm⁻¹": 75, "zero-point_change_eV": -0.02, "prefactor_THz": {"100 °C": 36.0, "250 °C": 36.0, "400 °C": 36.0}}], "rates": {"100 °C": {"prefactor_THz": 230.0, "log10_of_the_rate_per_second": {"r²SCAN": 4.4, "HSE06": 4.9, "DD-PBE0": 4.8, "HISS": 4.0, "HSE06, relaxed": 4.8}, "range_in_decades": 0.8}, "250 °C": {"prefactor_THz": 210.0, "log10_of_the_rate_per_second": {"r²SCAN": 7.1, "HSE06": 7.4, "DD-PBE0": 7.4, "HISS": 6.9, "HSE06, relaxed": 7.4}, "range_in_decades": 0.6}, "400 °C": {"prefactor_THz": 200.0, "log10_of_the_rate_per_second": {"r²SCAN": 8.5, "HSE06": 8.8, "DD-PBE0": 8.8, "HISS": 8.4, "HSE06, relaxed": 8.8}, "range_in_decades": 0.4}}, "notes": ["Its rates count the other saddles given too, while the barrier and the prefactor beside them are those of r²SCAN's highest alone. A height over it is from single points at both saddles, as the search left them, with spin tested only at a narrow gap. Relaxed HSE06 takes HSE06's."]}, {"hop": "the vacancy moves", "saddles_on_the_way": 3, "at_the_highest": "a rearrangement on the way", "film's_change": {"furthest_move": "O by 1.96 Å", "move_over_0.5_Å": "7 O, 1 Zn and 2 Ga", "bonds_broken": "3 In–O, 2 Ga–O and 2 Zn–O", "bonds_made": "1 In–O, 3 Ga–O and 1 Zn–O"}, "saddle": {"its_unstable_mode_moves_most": "O", "moving_O's_metals": "Zn at 1.90 Å (4 O), Ga at 1.93 Å (4 O), Zn at 2.09 Å (4 O)", "atoms_within_3.5_Å_of_the_moving_O_xyz": "O 0.00 0.00 0.00; Zn -1.75 -0.51 0.55; Ga 1.19 -1.31 -0.75; Zn 0.62 1.96 -0.38; Ga -0.64 0.09 -2.47; O 2.32 -1.16 0.65; O -1.05 -0.19 2.48; O -0.55 1.85 -1.93; In 1.27 -0.24 2.41; O 1.15 -0.56 -2.43; O 2.59 1.72 -0.40; O 0.46 -2.98 -0.97; O -1.94 -1.19 -2.40; O -2.31 -2.42 0.10; Zn -1.39 1.73 2.65; Ga 3.41 0.35 0.52", "imaginary_wavenumber_cm⁻¹": 100}, "end": {"metals_about_the_emptied_site": "InZn3"}, "end_over_the_start_eV": {"r²SCAN": 0.51, "HSE06": 0.44, "DD-PBE0": 0.44, "HISS": 0.44, "HSE06, relaxed": 0.44}, "barrier_eV": {"r²SCAN": 0.75, "HSE06": 0.73, "DD-PBE0": 0.75, "HISS": 0.77, "HSE06, relaxed": 0.72}, "barrier's_range_across_methods": {"eV": 0.05, "percent_of_their_mean": 7}, "zero-point_change_eV": 0.0, "other_saddles_that_slow_it": [{"over_r²SCAN's_highest_eV": {"r²SCAN": 0.0, "HSE06": -0.01, "DD-PBE0": -0.01, "HISS": 0.01}, "imaginary_wavenumber_cm⁻¹": 114, "zero-point_change_eV": -0.02, "prefactor_THz": {"100 °C": 28.0, "250 °C": 28.0, "400 °C": 28.0}}, {"over_r²SCAN's_highest_eV": {"r²SCAN": -0.09, "HSE06": -0.03, "DD-PBE0": 0.0, "HISS": 0.16}, "imaginary_wavenumber_cm⁻¹": 65, "zero-point_change_eV": -0.07, "prefactor_THz": {"100 °C": 870.0, "250 °C": 710.0, "400 °C": 650.0}}], "rates": {"100 °C": {"prefactor_THz": 17.0, "log10_of_the_rate_per_second": {"r²SCAN": 2.9, "HSE06": 3.2, "DD-PBE0": 3.0, "HISS": 2.1, "HSE06, relaxed": 3.4}, "range_in_decades": 1.2}, "250 °C": {"prefactor_THz": 18.0, "log10_of_the_rate_per_second": {"r²SCAN": 5.8, "HSE06": 6.0, "DD-PBE0": 5.9, "HISS": 5.4, "HSE06, relaxed": 6.1}, "range_in_decades": 0.8}, "400 °C": {"prefactor_THz": 18.0, "log10_of_the_rate_per_second": {"r²SCAN": 7.4, "HSE06": 7.6, "DD-PBE0": 7.5, "HISS": 7.1, "HSE06, relaxed": 7.7}, "range_in_decades": 0.6}}, "notes": ["Its rates count the other saddles given too, while the barrier and the prefactor beside them are those of r²SCAN's highest alone. A height over it is from single points at both saddles, as the search left them, with spin tested only at a narrow gap. Relaxed HSE06 takes HSE06's."]}]}, {"charge": "0", "start": {"vacant_O_site_in_the_perfect_film": {"its_metals_(and_how_many_O_each_has)": "Zn at 1.92 Å (4 O), Zn at 1.95 Å (4 O), In at 2.09 Å (6 O), Zn at 2.22 Å (5 O)", "Bader_charge_e": -1.26, "electron's_potential_energy_over_the_mean_at_O_eV": 0.35}, "trapped_electrons": {"of_the_highest_filled_level": "Zn with 3 O has 16% (and gains 0.43 e), In with 5 O has 14% (and gains 0.45 e), Zn with 3 O has 11% (and gains 0.25 e)", "closest_of_those_metals": "Zn–In at 2.69 Å, against 3.06 in the perfect film"}}, "search": "13 relaxations at neighbouring places, 19 NEBs and 17 saddles", "ionising": "It can give electrons to the conduction band. In r²SCAN the lowest such way found has its top 0.21 eV over the start. That is only an upper bound, and has no rate, since the band lies well over its true edge at this k-point. That way is lower than any hop that was found at this charge, so in r²SCAN it would probably ionise first.", "hops": [{"hop": "the vacancy moves", "saddles_on_the_way": 1, "film's_change": {"furthest_move": "O by 2.29 Å", "move_over_0.5_Å": "1 O", "bonds_broken": "1 Ga–O and 1 Zn–O", "bonds_made": "1 Zn–O"}, "saddle": {"its_unstable_mode_moves_most": "O", "moving_O's_metals": "Zn at 1.88 Å (3 O), Zn at 1.97 Å (4 O), In at 2.09 Å (5 O)", "atoms_within_3.5_Å_of_the_moving_O_xyz": "O 0.00 0.00 0.00; Zn -0.63 1.71 0.45; Zn -1.22 -0.93 -1.24; In 1.94 -0.43 0.64; Ga -1.80 -1.34 1.61; O -0.14 -1.01 -2.87; O 2.47 -1.23 -1.39; O 1.58 0.38 2.66; O -2.34 2.16 -0.15; Zn 1.34 1.90 -2.31; O -0.43 2.69 2.06", "imaginary_wavenumber_cm⁻¹": 206}, "end": {"trapped_electrons": {"of_the_highest_filled_level": "Ga with 3 O has 24% (and gains 0.79 e), Zn with 3 O has 16% (and gains 0.35 e)", "closest_of_those_metals": "Ga–Zn at 2.59 Å, against 3.05 in the perfect film"}, "metals_about_the_emptied_site": "InGaZn2"}, "end_over_the_start_eV": {"r²SCAN": 0.51, "HSE06": 0.51, "DD-PBE0": 0.5, "HISS": 0.46, "HSE06, relaxed": 0.52}, "barrier_eV": {"r²SCAN": 1.44, "HSE06": 1.65, "DD-PBE0": 1.78, "HISS": 2.03, "HSE06, relaxed": 1.65}, "barrier's_range_across_methods": {"eV": 0.59, "percent_of_their_mean": 35}, "zero-point_change_eV": -0.05, "rates": {"100 °C": {"prefactor_THz": 340.0, "log10_of_the_rate_per_second": {"DD-PBE0": -9.5}}, "250 °C": {"prefactor_THz": 290.0, "log10_of_the_rate_per_second": {"DD-PBE0": -2.7}}, "400 °C": {"prefactor_THz": 280.0, "log10_of_the_rate_per_second": {"DD-PBE0": 1.1}}}, "notes": ["At the saddle, in r²SCAN, HSE06, HISS and relaxed HSE06, the highest filled level lies over the conduction edge or within 0.3 eV of it, so in a larger cell the band may take its electrons."]}]}], "note_on_the_runs": "A run of rough relaxations has up to four, with the time of all and the steps of the longest.", "run_times": ["rough r²SCAN relaxations of a search, in our DFT code, 10 runs (167 atoms): 86 to 482 s each on 8 vCPUs (AMD EPYC, Intel Xeon).", "rough r²SCAN bands, with their saddles and descents, in our DFT code, 79 runs (167 atoms): 156 to 2,557 s each on 8 vCPUs (AMD EPYC, Intel Xeon).", "r²SCAN saddle search and single point, in our DFT code, 5 runs (167 atoms): 245 to 502 s each on 8 vCPUs (AMD EPYC).", "single points in HSE06, DD-PBE0, HISS, with the search for lower states, in our DFT code, 7 runs (167 atoms): 40 to 126 s each on one H200.", "HSE06 saddle search and single point, in our DFT code, 4 runs (167 atoms): 28 to 32 s each on one H200.", "r²SCAN relaxation and single point, in our DFT code, 4 runs (167 atoms): 206 to 306 s each on 8 vCPUs (AMD EPYC).", "HSE06 relaxation and single point, in our DFT code, 4 runs (167 atoms): 20 to 29 s each on one H200.", "the whole cell's rough r²SCAN force constants, by finite differences, in our DFT code, 5 runs (167 atoms): 155 to 190 s each on one H200.", "the whole cell's rough r²SCAN force constants, by finite differences, in our DFT code, 6 runs (167 atoms): 173 to 211 s each on one H100.", "single points in HSE06, DD-PBE0, HISS, with the search for lower states, in our DFT code (167 atoms): 53 s on one H100.", "single point with r²SCAN, then the RPA, in our DFT code, 3 runs (167 atoms): 87 to 92 s each on one H200.", "single points in r²SCAN, HSE06, DD-PBE0, HISS, with the search for lower states, in our DFT code, 8 runs (167 atoms): 40 to 76 s each on one H100."]}